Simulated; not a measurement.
{"formula": "Rb3KCaCl6", "space_group": "R-3c", "property": "Bader charges", "method": {"name": "r²SCAN+rVV10, with Bader's analysis of the density", "program": "our DFT code", "known_error": "In our tests on over 100 crystals, our DFT code's and VASP's mean charges of an element differed by 0.01 e in the median, and by about 0.3 e at most, in perchlorates, where our DFT code's match a calculation with all the electrons."}, "notes": ["A Bader charge is not an oxidation state: in a salt it's usually smaller, and in an alloy it also counts how the atoms share the space.", "Our own script averages the atoms' charges, and gives any maximum of the density on a bond between two like atoms of a non-metal or metalloid to those atoms.", "The remaining notes are on the crystal's structure and ground state.", "The gap of a halide in r²SCAN+rVV10 is typically 25 to 35% too narrow, by our tests."], "values": {"mean_charges_e": {"Rb": 0.86, "K": 0.85, "Ca": 1.57, "Cl": -0.84}, "mean_basin_volumes_Å3": {"Rb": 27.8, "K": 20.9, "Ca": 12.7, "Cl": 35.4}}, "structure": {"cell": {"a": 12.491, "c": 15.159}, "sites": [["Rb", "18e", 0.3742, 0, 0.25], ["K", "6a", 0, 0, 0.25], ["Ca", "6b", 0, 0, 0], ["Cl", "36f", 0.0271, 0.1877, 0.3942]], "relaxed_in": "r²SCAN+rVV10", "starting_structure": "a guess, made by putting other elements into another crystal's structure, and relaxing or resizing it with learned potentials"}, "ground_state": {"method": "r²SCAN+rVV10", "program": "our DFT code", "energy_above_hull_meV_per_atom": 0, "magnetic_order": "none"}, "notes_on_the_results": {"notes": ["The basins leave out 3% of the cell, where the density is under 0.001 electrons per bohr³."]}, "run_times": {"this_property": ["Our DFT code, r²SCAN+rVV10 single point with Bader charges (22 atoms, 54 k-points): 8 s on 16 vCPUs (AMD EPYC)."]}}